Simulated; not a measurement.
{"series": "Adsorption of the compounds MCl4 on amorphous SiO₂ with 4.1 Si–CH₃ per nm²", "what_changes": "the central atom M", "about": "These values are gathered from the members' own records, and the series may have further members that aren't given here. A pair of members is compared in the methods that have both. The methods disagree on it if two put it in opposite orders, each by more than any stated margin, and it's otherwise too close to tell if one is within that margin. Signs are counted likewise. A percentage is null where the mean size is within the margin. Agreement between methods doesn't show that they're right.", "quantities": [{"quantity": "adsorption energy, in eV", "methods_and_checks": ["Plane-wave PAW DFT, with one adsorbate in a periodic slab's cell. A learned potential proposed the poses, r²SCAN+rVV10 relaxed the best, and the other functionals took its lowest structure, which they relaxed again on metals and left as it was elsewhere, so another form may be lower in them. Each value is for the lowest structure found in which the adsorbate stays whole, counted from the clean slab and the free adsorbate, and is negative for binding. A member that reacted in every start, or in effect in its lowest structure, is missing. Reactions weren't searched for and no barrier was calculated, so a member with no remark on a lower product may be only metastable too. Members can also differ in their cell, as each one's coverage shows, and unlike surfaces in their slab's thickness and in how fully they're ended."], "members": [{"member": "SiCl4", "note": "0.7 per nm²; no bond to the surface, reaching below the outermost atoms; the search also met a lower product of a reaction, at -1.76 eV in r²SCAN+rVV10; its class is unchecked against measurements", "r²SCAN+rVV10": -0.4, "rev-vdW-DF2": -0.38, "RPBE-D3": -0.43, "HSE06-D3": -0.55, "ωB97M-V": -0.46}, {"member": "ZrCl4", "note": "0.7 per nm²; Zr bonded to the surface's O at 2.39 Å; the search also met a lower product of a reaction, at -1.30 eV in r²SCAN+rVV10; its class is unchecked against measurements", "r²SCAN+rVV10": -0.94, "rev-vdW-DF2": -0.79, "RPBE-D3": -0.68, "HSE06-D3": -1.07, "ωB97M-V": -1.08}, {"member": "HfCl4", "note": "0.7 per nm²; Hf bonded to the surface's O at 2.35 Å; the search also met a lower product of a reaction, at -1.33 eV in r²SCAN+rVV10; its class is unchecked against measurements", "r²SCAN+rVV10": -0.93, "rev-vdW-DF2": -0.76, "RPBE-D3": -0.64, "HSE06-D3": -1.05, "ωB97M-V": -1.07}], "agreement": {"margin": 0.05, "all methods": {"on_each_member's_sign": {"agree": 3, "disagree": 0}, "on_each_pair's_order": {"agree": 2, "disagree": 0, "too_close_to_tell": 1}}, "rev-vdW-DF2 against r²SCAN+rVV10": {"on_each_member's_sign": {"agree": 3, "disagree": 0}, "on_each_pair's_order": {"agree": 2, "disagree": 0, "too_close_to_tell": 1}, "mean_difference": 0.113, "mean_absolute_difference_as_percent_of_the_mean_size": 15.0, "mean_absolute_difference_in_changes_between_members_as_percent_of_their_mean_size": 27.8}, "RPBE-D3 against r²SCAN+rVV10": {"on_each_member's_sign": {"agree": 3, "disagree": 0}, "on_each_pair's_order": {"agree": 2, "disagree": 0, "too_close_to_tell": 1}, "mean_difference": 0.173, "mean_absolute_difference_as_percent_of_the_mean_size": 25.6, "mean_absolute_difference_in_changes_between_members_as_percent_of_their_mean_size": 59.3}, "HSE06-D3 against r²SCAN+rVV10": {"on_each_member's_sign": {"agree": 3, "disagree": 0}, "on_each_pair's_order": {"agree": 2, "disagree": 0, "too_close_to_tell": 1}, "mean_difference": -0.133, "mean_absolute_difference_as_percent_of_the_mean_size": 17.6, "mean_absolute_difference_in_changes_between_members_as_percent_of_their_mean_size": 5.6}, "ωB97M-V against r²SCAN+rVV10": {"on_each_member's_sign": {"agree": 3, "disagree": 0}, "on_each_pair's_order": {"agree": 2, "disagree": 0, "too_close_to_tell": 1}, "mean_difference": -0.113, "mean_absolute_difference_as_percent_of_the_mean_size": 15.0, "mean_absolute_difference_in_changes_between_members_as_percent_of_their_mean_size": 14.8}}}]}